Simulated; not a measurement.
{"material": "I4/mcm TiSb₂(112) on Cmc2₁ Mg₂PN₃(100)", "family": "metals on semiconductors and insulators", "design": {"substrate": "Mg2PN3", "film": "TiSb2", "fit": 1}, "method": "One abrupt interface between two stoichiometric slabs in vacuum, at 0 K, with the film strained to the substrate. Indices are on the axes of each space group's standard setting. Each crystal was relaxed beforehand in r²SCAN+rVV10 in VASP. The learned potential PET-MAD ranked its faces and endings, and with D3 chose the arrangement, and but for magnetic metals and some other magnets set the film's thinning and inner displacements and each slab's far face, which DFT holds as they are. r²SCAN+rVV10 in our DFT code (PAW, 480 eV, dipole correction) relaxed up to 6 Å on each side of the interface, and the same atoms of each slab alone, for up to three pairs of endings. The values are those of the pair with the highest work of separation less the cost of its two cuts, which is the potential's less what the bare slabs gain in DFT. Band edges are those of the unstrained bulk crystals in HSE06, plus any spin–orbit shift from r²SCAN in VASP, lined up by the atoms' potentials in each slab's middle, and followed to the interface along any field there.", "check_against_measurements": {"summary": "The barriers were compared with published measurements on 249 pairs, whatever face was measured and with a pair's two barriers related by its measured gap, and were 0.45 eV off for electrons and 0.53 for holes (root mean square), with the largest misses on wide gaps. Their differences between two substrates under one metal beat predicting none, though for electrons only narrowly without the gaps of over 5 eV, but those between two metals on one substrate didn't: they were 0.44 eV off against 0.38, though 70% of those measured at 0.2 eV or more had the right sign. The works were compared with those of 62 pairs, mostly from liquid drops on ceramics or glass and then raised by 28% (the median by which the solid metals' calculated surface energies exceed their liquids' measured surface tensions), and were 0.76 J/m² too high on average, most of all on nitrides, SiC and diamond, and their differences were worse than predicting none (1.04 against 0.54 J/m²). The dipole is unchecked. Where two metals' barriers were calculated to differ by 0.65 eV or more, the measured difference was typically a third of that, so a ranking of metals is the calculation's, and may not hold in real contacts. The 25 electron barriers that were calculated at 0.6 eV or less, with 1.5 eV or more for holes, were 0.5 eV too low on average. About a fifth of the library was added after this comparison: most of its magnets, ordered alloys and semimetals, every crystal of over 24 atoms, and those with Pr, Nd or a noble gas. Eleven electron barriers with those metals, seven of them Cr's, were then 0.77 eV off, or 0.43 without Cr on BN, which was 2.2 eV too low. Three more were stopped unfinished.", "properties": {"electron barrier": {"bar": "missed, with an error in a change of substrate of 0.63 eV, against a bar of 0.40 and 1.31 for predicting no change", "least_change_taken_as_resolved": "0.65 eV"}, "hole barrier": {"bar": "missed, with an error in a change of substrate of 0.80 eV, against a bar of 0.40 and 1.71 for predicting no change", "least_change_taken_as_resolved": "0.8 eV"}}, "failed": {"a barrier's change between two metals on one substrate": "an error of 0.44 eV, against a bar of 0.40 and 0.38 for predicting no change", "work of separation": "an error in a change of 1.04 J/m², against a bar of 0.45 and 0.54 for predicting no change"}}, "known_limit": "Against measurements of liquid metals on crystals with a gap, this method's works of separation did worse than predicting no change. They are those of ideal, clean faces, and can be many times the measured ones, above all on diamond, SiC and nitrides.", "warnings": ["Nothing tests how far the two crystals would react in time, or whether this interface could be grown. Other faces, endings or oxygen contents can give very different values."], "substrate": {"formula": "Mg2PN3", "space_group": "Cmc2_1", "lattice_lengths_A": [9.699, 5.637, 4.687], "face": "(100)", "cells_in_the_ending": 1, "outer_planes_before_relaxing": "Mg₂N₂, P₂N₂ at 1.6 Å, Mg₂N₂ at 3.1 Å", "on_the_relaxed_bare_face": "each element's outermost atom lies at a depth of 0.0 Å for Mg, 0.1 Å for N and 1.5 Å for P", "hse06_gap_eV": 5.15, "r2scan_rvv10_gap_without_spin_orbit_coupling_eV": 4.32, "spin_orbit_coupling_included": false, "bare_ionisation_energy_eV": 4.45, "bare_electron_affinity_eV": -0.7}, "film": {"formula": "TiSb2", "space_group": "I4/mcm", "lattice_lengths_A": [6.677, 6.677, 5.785], "face": "(112)", "cells_in_the_ending": 1, "outer_planes_before_relaxing": "Sb, Ti₂Sb₂ at 0.7 Å, Sb at 1.5 Å, Sb at 2.5 Å", "on_the_relaxed_bare_face": "each element's outermost atom lies at a depth of 0.0 Å for Sb and 0.8 Å for Ti", "note": "The lattice lengths are the unstrained crystal's, and the bare levels the strained film's.", "bare_work_function_eV": 4.53}, "fit": "1 cell of TiSb₂(112) on 2 of Mg₂PN₃(100), with [11-1] along [010], in 52.8 Å² and 126 atoms; the film is strained by +1.8% and −0.7% in the plane and −0.4% along its normal", "values": {"electron_barrier_eV": 2.66, "hole_barrier_eV": 2.49, "work_of_separation_J_per_m2": 1.31, "shortest_distance_across_A": 2.17, "interface_dipole_eV": 2.57}, "standard_errors": {}, "definitions": {"electron_barrier_eV": "The substrate's conduction edge less the Fermi level.", "hole_barrier_eV": "The Fermi level less the substrate's valence edge.", "work_of_separation_J_per_m2": "The energy to part the interface into two relaxed slabs, with the film still strained.", "shortest_distance_across_A": "The shortest distance between an atom of the substrate and one of the film.", "interface_dipole_eV": "How far joining raises the film's levels against the substrate's, from where a common vacuum level puts them."}, "search": ["the learned potential PET-MAD, with D3's dispersion, relaxed 48 placings of 3 pairs of endings, and has a work of separation of 1.52 J/m² for this one", "Mg₂PN₃ ends, before relaxing and in one cell of its face, in Mg₂N₂, P₂N₂ at 1.6 Å, Mg₂N₂ at 3.1 Å", "TiSb₂ ends, before relaxing and in one cell of its face, in Sb, Ti₂Sb₂ at 0.7 Å, Sb at 1.5 Å, Sb at 2.5 Å"], "other_endings": ["in the same DFT with TiSb₂ ending in TiSb, Sb at 0.7 Å, Sb at 1.7 Å, Ti₂Sb₂ at 2.5 Å (the cut goes through a plane of Ti₂Sb₂, and leaves it partly filled, with TiSb), which ranks 0.17 J/m² behind: electron barrier 3.50 eV, hole barrier 1.65 eV, dipole +1.47 eV and work of separation 1.13 J/m², with a bare work function of 4.27 eV for TiSb₂ and Ti–N nearest across (its joined cell's furthest atom, of Sb, moved 0.63 Å)", "in the same DFT with TiSb₂ ending in Sb, Sb at 1.0 Å, Ti₂Sb₂ at 1.7 Å, Sb at 2.5 Å, which ranks 0.60 J/m² behind: electron barrier 3.38 eV, hole barrier 1.77 eV, dipole +2.13 eV and work of separation 0.76 J/m², with a bare work function of 4.80 eV for TiSb₂ and Sb–N nearest across (its joined cell's furthest atom, of Sb, moved 0.68 Å)"], "bonding": "shortest distance across 2.17 Å (Ti–N, the film's atom first); contacts within 1.17 times their covalent radii and 0.7 Å of both atoms' shortest: Ti–N 3.8 per nm² at 2.17–2.24 Å, Sb–N 1.9 per nm² at 2.36 Å, Sb–Mg 7.6 per nm² at 2.72–3.02 Å", "structure": {"cell_A": [[0.0, 5.637, 0.0], [-9.373, 0.0, 0.0], [0.0, 0.0, 44.8]], "symbols": "Mg Mg N N P P N N N N Mg Mg Mg Mg N N P P N N N N Mg Mg Mg Mg N N P P N N N N Mg Mg Mg Mg N N P P N N N N Mg Mg Mg Mg N N P P N N N N Mg Mg Mg Mg N N P P N N N N Mg Mg Mg Mg N N P P N N N N Mg Mg Mg Mg N N P P N N N N Mg Mg Sb Ti Ti Sb Sb Sb Sb Ti Ti Sb Sb Sb Sb Ti Ti Sb Sb Sb Sb Ti Ti Sb Sb Sb Sb Ti Ti Sb Sb Sb", "substrate_atoms": 96, "positions_from_the_learned_potential_A": [[-2.31, 1.9, 7.17], [-9.34, 3.74, 7.17], [-0.22, 1.73, 7.27], [-2.56, 3.91, 7.27], [-2.24, 4.71, 8.64], [-4.58, 0.93, 8.64], [-0.57, 5.02, 8.66], [-2.92, 0.61, 8.66], [-2.58, 3.92, 10.03], [-0.23, 1.71, 10.03], [-0.01, 3.76, 10.26], [-2.35, 1.88, 10.26], [-2.35, 4.7, 11.93], [-0.01, 0.94, 11.93], [-0.24, 4.53, 12.15], [-2.58, 1.11, 12.15], [-2.24, 1.91, 13.52], [-4.59, 3.73, 13.52], [-0.58, 2.2, 13.52], [-2.92, 3.44, 13.52], [-2.58, 1.11, 14.88], [-0.24, 4.53, 14.88], [-0.01, 0.94, 15.1], [-2.35, 4.7, 15.1], [-2.35, 1.88, 16.78], [-0.01, 3.75, 16.78], [-0.24, 1.71, 17.0], [-2.58, 3.93, 17.0], [-2.24, 4.72, 18.37], [-4.59, 0.91, 18.37], [-0.58, 5.02, 18.37], [-2.92, 0.62, 18.37], [-2.58, 3.93, 19.73], [-0.24, 1.71, 19.73], [-9.37, 3.74, 19.87], [-2.34, 1.89, 19.97], [-2.34, 4.75, 21.57], [-0.03, 0.98, 21.71], [-0.25, 4.56, 21.67], [-2.56, 1.17, 21.97], [-2.22, 2.06, 23.29], [-4.6, 3.83, 23.16], [-0.57, 2.38, 23.27], [-2.93, 3.57, 23.22], [-2.51, 1.33, 24.74], [-0.14, 4.91, 24.29], [-0.06, 1.18, 24.94], [-2.19, 4.88, 24.66], [-6.99, 1.9, 7.17], [-4.65, 3.74, 7.17], [-4.9, 1.73, 7.27], [-7.24, 3.91, 7.27], [-6.93, 4.71, 8.64], [-9.27, 0.93, 8.64], [-5.26, 5.02, 8.66], [-7.6, 0.61, 8.66], [-7.26, 3.92, 10.03], [-4.92, 1.71, 10.03], [-4.7, 3.76, 10.26], [-7.04, 1.88, 10.26], [-7.04, 4.7, 11.93], [-4.69, 0.94, 11.93], [-4.92, 4.53, 12.15], [-7.27, 1.11, 12.15], [-6.93, 1.91, 13.52], [-9.27, 3.73, 13.52], [-5.27, 2.2, 13.52], [-7.61, 3.44, 13.52], [-7.27, 1.11, 14.88], [-4.92, 4.53, 14.88], [-4.69, 0.94, 15.1], [-7.04, 4.7, 15.1], [-7.04, 1.88, 16.78], [-4.69, 3.75, 16.78], [-4.92, 1.71, 17.0], [-7.27, 3.93, 17.0], [-6.93, 4.72, 18.37], [-9.27, 0.91, 18.37], [-5.27, 5.02, 18.37], [-7.61, 0.62, 18.37], [-7.27, 3.93, 19.73], [-4.92, 1.71, 19.73], [-4.68, 3.76, 19.91], [-7.06, 1.88, 19.98], [-7.01, 4.77, 21.55], [-4.68, 1.0, 21.66], [-4.91, 4.59, 21.78], [-7.28, 1.12, 21.99], [-6.93, 2.06, 23.26], [-9.26, 3.9, 23.09], [-5.26, 2.29, 23.22], [-7.6, 3.56, 23.11], [-7.26, 1.44, 24.76], [-5.03, 4.7, 24.46], [-4.69, 1.05, 24.85], [-7.22, 4.93, 24.64], [-4.82, 0.24, 37.63], [-2.43, 1.24, 36.73], [-7.2, 1.24, 36.72], [-1.59, 3.98, 36.98], [-8.05, 3.99, 36.97], [-4.82, 2.89, 36.27], [-0.13, 1.22, 35.14], [-7.14, 2.75, 34.39], [-2.49, 2.75, 34.39], [-6.25, 5.54, 34.41], [-3.38, 5.55, 34.42], [-0.13, 4.34, 33.68], [-4.81, 2.72, 32.7], [-2.48, 4.31, 31.95], [-7.15, 4.3, 31.95], [-1.57, 1.5, 31.94], [-8.07, 1.48, 31.95], [-4.81, 0.25, 31.25], [-0.13, 4.26, 30.3], [-7.15, 0.28, 29.51], [-2.48, 0.28, 29.51], [-6.24, 3.05, 29.47], [-3.4, 3.06, 29.46], [-0.12, 1.81, 28.51], [-4.81, 0.37, 27.74], [-2.51, 1.81, 26.87], [-7.11, 1.82, 26.83], [-1.55, 4.58, 27.28], [-8.07, 4.59, 27.25], [-4.82, 3.49, 26.42]], "relaxed_positions_A": [[-2.31, 1.9, 7.17], [-9.34, 3.74, 7.17], [-0.22, 1.73, 7.27], [-2.56, 3.91, 7.27], [-2.24, 4.71, 8.64], [-4.58, 0.93, 8.64], [-0.57, 5.02, 8.66], [-2.92, 0.61, 8.66], [-2.58, 3.92, 10.03], [-0.23, 1.71, 10.03], [-0.01, 3.76, 10.26], [-2.35, 1.88, 10.26], [-2.35, 4.7, 11.93], [-0.01, 0.94, 11.93], [-0.24, 4.53, 12.15], [-2.58, 1.11, 12.15], [-2.24, 1.91, 13.52], [-4.59, 3.73, 13.52], [-0.58, 2.2, 13.52], [-2.92, 3.44, 13.52], [-2.58, 1.11, 14.88], [-0.24, 4.53, 14.88], [-0.01, 0.94, 15.1], [-2.35, 4.7, 15.1], [-2.35, 1.88, 16.78], [-0.01, 3.75, 16.78], [-0.24, 1.71, 17.0], [-2.58, 3.93, 17.0], [-2.24, 4.72, 18.37], [-4.59, 0.91, 18.37], [-0.58, 5.02, 18.37], [-2.92, 0.62, 18.37], [-2.58, 3.93, 19.73], [-0.24, 1.71, 19.73], [-9.38, 3.74, 19.89], [-2.35, 1.89, 19.98], [-2.36, 4.75, 21.6], [-0.03, 0.97, 21.72], [-0.26, 4.55, 21.69], [-2.58, 1.18, 21.97], [-2.23, 2.04, 23.31], [-4.6, 3.83, 23.18], [-0.58, 2.35, 23.28], [-2.94, 3.57, 23.26], [-2.51, 1.3, 24.74], [-0.14, 4.87, 24.32], [-0.05, 1.15, 24.96], [-2.18, 4.88, 24.7], [-6.99, 1.9, 7.17], [-4.65, 3.74, 7.17], [-4.9, 1.73, 7.27], [-7.24, 3.91, 7.27], [-6.93, 4.71, 8.64], [-9.27, 0.93, 8.64], [-5.26, 5.02, 8.66], [-7.6, 0.61, 8.66], [-7.26, 3.92, 10.03], [-4.92, 1.71, 10.03], [-4.7, 3.76, 10.26], [-7.04, 1.88, 10.26], [-7.04, 4.7, 11.93], [-4.69, 0.94, 11.93], [-4.92, 4.53, 12.15], [-7.27, 1.11, 12.15], [-6.93, 1.91, 13.52], [-9.27, 3.73, 13.52], [-5.27, 2.2, 13.52], [-7.61, 3.44, 13.52], [-7.27, 1.11, 14.88], [-4.92, 4.53, 14.88], [-4.69, 0.94, 15.1], [-7.04, 4.7, 15.1], [-7.04, 1.88, 16.78], [-4.69, 3.75, 16.78], [-4.92, 1.71, 17.0], [-7.27, 3.93, 17.0], [-6.93, 4.72, 18.37], [-9.27, 0.91, 18.37], [-5.27, 5.02, 18.37], [-7.61, 0.62, 18.37], [-7.27, 3.93, 19.73], [-4.92, 1.71, 19.73], [-4.68, 3.75, 19.92], [-7.06, 1.88, 19.99], [-7.01, 4.76, 21.57], [-4.7, 1.0, 21.68], [-4.9, 4.57, 21.78], [-7.27, 1.13, 21.99], [-6.93, 2.04, 23.29], [-9.26, 3.88, 23.11], [-5.26, 2.29, 23.25], [-7.6, 3.55, 23.13], [-7.28, 1.4, 24.76], [-5.06, 4.72, 24.46], [-4.68, 1.05, 24.88], [-7.23, 4.93, 24.66], [-4.82, 0.24, 37.69], [-2.43, 1.24, 36.78], [-7.2, 1.24, 36.78], [-1.59, 3.98, 37.04], [-8.05, 3.99, 37.03], [-4.82, 2.89, 36.33], [-0.13, 1.22, 35.2], [-7.14, 2.75, 34.45], [-2.49, 2.75, 34.45], [-6.25, 5.54, 34.47], [-3.38, 5.55, 34.47], [-0.13, 4.34, 33.74], [-4.81, 2.72, 32.75], [-2.48, 4.31, 32.01], [-7.15, 4.3, 32.01], [-1.57, 1.5, 32.0], [-8.07, 1.48, 32.01], [-4.81, 0.24, 31.32], [-0.13, 4.24, 30.34], [-7.15, 0.23, 29.59], [-2.48, 0.24, 29.59], [-6.25, 3.02, 29.52], [-3.39, 3.02, 29.52], [-0.12, 1.74, 28.65], [-4.81, 0.32, 27.81], [-2.48, 1.74, 26.94], [-7.13, 1.77, 26.9], [-1.55, 4.57, 27.32], [-8.07, 4.59, 27.28], [-4.83, 3.48, 26.46]], "largest_force_eV_per_A": 0.011}, "run_times": ["structure search with the learned potential PET-MAD and D3 (126 atoms): 289 s on 16 vCPUs (AMD EPYC).", "r²SCAN+rVV10 potentials and edges of a bulk crystal in our DFT code (12 atoms): 14 s on 16 vCPUs (Intel Xeon).", "HSE06 band edges of a bulk crystal in our DFT code (12 atoms): 14 s on 16 vCPUs (AMD EPYC).", "r²SCAN+rVV10 relaxation of a slab in our DFT code, 7 runs (30 to 126 atoms): 52 to 603 s each on 16 vCPUs (AMD EPYC, Intel Xeon).", "r²SCAN+rVV10 single point of a slab in our DFT code, 7 runs (30 to 126 atoms): 20 to 630 s each on 16 vCPUs (AMD EPYC, Intel Xeon)."]}